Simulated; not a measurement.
{"property": "how strain changes a point defect's energies", "host": "In0.5Ga0.5As ordered in (001) planes", "formula": "InGaAs2", "defect": "Si on a site of In paired with a vacancy of Ga", "symbol": "Si_In–v_Ga", "method": "Plane-wave PAW DFT, in a supercell of 256 sites with one k-point away from Γ, Gaussian smearing of 0.01 eV and no symmetry, at 0 K and without vibrations, dispersion or spin–orbit coupling. Each charge starts from its own lowest site, structure and spin, which a search of many sites, rebonded shapes and random moves had found in r²SCAN and HSE06, without strain and with an older build. HSE06 relaxed the atoms to 0.005 eV/Å without strain, and to 0.01 at each strain of the series. DD-r²SCAN, r²SCAN and HSEsol each moved the atoms again, without strain. Each method has its own lattice and elastic constants, and its cutoff's middle is 390 eV in HSE06, 450 eV in DD-r²SCAN, 450 eV in r²SCAN and 570 eV in HSEsol. DD-r²SCAN is a dielectric-dependent global hybrid on r²SCAN, whose 8.0% of exact exchange is the inverse of r²SCAN's optical permittivity. Each relaxed cell was searched for lower electronic states, with an open shell's net spin held. A strained one starts from the unstrained structure and magnetic order, so another form may come lower under strain. Dipoles come from the stress less the perfect supercell's, averaged over the defect's own symmetry. Charged formation energies have Kumagai and Oba's correction, with r²SCAN's static permittivity and its slope in the strain. Their dipoles take the band edge's own slope, in place of the program's estimated offset.", "known_error": "Against measurements, and as a share of their mean size, HSE06 missed the volumes of 12 dopants in Si, Ge, GaAs and diamond by 20% on average, the pressure shifts of 16 levels in Si, Ge, GaAs and InP by 19%, and the traceless dipoles of 6 defects in Si and diamond by 26%, with every clear sign right. Most of those levels' shifts are largely the band's own. No other host was checked, and so no oxide or nitride.", "definitions": "Strain and stress are positive in tension. The conventional cell's a lies along x and its b in the plane of x and y, and tensors are listed as xx, yy, zz, yz, xz and xy. The elastic dipole is minus the formation energy's slope in the strain, with the atoms' chemical potentials fixed. The relaxation volume is that energy's slope in the pressure, where 1 Å³ is 6.24 meV/GPa. It's the crystal's change of volume at a fixed number of sites. An atom's listed neighbours are only its nearest, and may leave out bonds that are over about a tenth longer. So these volumes and the series leave out the new site that a vacancy's atom may take elsewhere, which its formation volume and enthalpy would include. This ordered cell's [1 0 0] is zinc blende's [1 1 0]. A charged defect's values depend on where its electrons go, and have the Fermi level tied to the valence band's top unless they name the conduction band. Where a strain splits either edge, dipoles and slopes take its mean, while the series takes the highest valence state and the lowest conduction one. Under biaxial strain the crystal is a film on the named plane with a free face, and under uniaxial stress a bar along the named direction with free sides, both by linear elasticity. Slopes are for the printed orientation under each equivalent plane or direction. The series takes at each sign the one that lowers the energy most, as if the defect could turn. Each charge is oriented and turned by itself, so the difference of two charges' printed slopes needn't be a level's. The values hold only for the printed form and its copies under the host's symmetry. Any form on an unlike site or along an unlike bond wasn't strained, though it can lie close in energy and have slopes of the other sign.", "notes": ["r²SCAN has no value for the charge 0, since an atom moved 0.37 Å from HSE06's structure.", "HSEsol has no value for the charge 0, since an atom moved 0.40 Å from HSE06's structure.", "In HSE06 a first series tipped the charge 0 into a form that is 0.14 eV lower even without strain, and all its values are for that form.", "At a volume change of -1.5% in HSE06, the charge 0 may have changed its form, as an atom moved 0.39 Å and its spin moved.", "At a biaxial strain of -2% in HSE06, the charge 0 may have changed its form, as an atom moved 0.48 Å and its spin moved.", "At a biaxial strain of -1% in HSE06, the charge 0 may have changed its form, as an atom moved 0.42 Å and its spin moved."], "host_crystal": {"space_group": "P-4m2", "a_b_c_Å": {"HSE06": [4.16, 4.16, 5.926], "DD-r²SCAN": [4.144, 4.144, 5.91], "r²SCAN": [4.153, 4.153, 5.922], "HSEsol": [4.119, 4.119, 5.868]}, "volume_per_atom_Å3": {"HSE06": 25.64, "DD-r²SCAN": 25.38, "r²SCAN": 25.54, "HSEsol": 24.89}, "bulk_modulus_GPa": {"HSE06": 64, "DD-r²SCAN": 66, "r²SCAN": 64, "HSEsol": 69}, "elastic_constants_in_HSE06_GPa": {"C11": 119, "C12": 24, "C13": 47, "C33": 100, "C44": 47, "C66": 25}, "band_gap_eV": {"HSE06": 0.61, "DD-r²SCAN": 0.67, "r²SCAN": 0.3, "HSEsol": 0.69}, "gap_under_pressure_meV_per_GPa": {"HSE06": 103.9, "DD-r²SCAN": 99.5, "r²SCAN": 96.0, "HSEsol": 95.5}, "dipole_to_add_per_unit_charge_for_the_conduction_band_in_HSE06_eV": [5.9, 5.9, 8.3, 0.0, 0.0, 0.0]}, "states": [{"charge": 0, "net_spin_μB": 0, "structure_in_HSE06": {"point_group_within_0.04_Å": "1", "in_words": "One Si has 4 As at 2.37 to 2.43 Å, and lies on a site of In, which in the perfect crystal has 4 neighbours at a mean 2.62 Å. A site of Ga, which in the perfect crystal has 4 neighbours at a mean 2.49 Å, is empty, with 1 As at 2.16 Å and 3 As at 2.44 to 2.60 Å from its middle. The host's other largest moves are As by 0.36 Å. The largest moments, in μB, are -0.54 on As and 0.51 on As.", "nearest_atoms_Å": ["Si -1.07 1.02 -1.48", "As 2.95 -1.06 0.41", "As -0.91 -0.76 0.07", "As -2.96 1.08 -2.97", "As -1.03 2.98 -0.05", "As 0.90 1.05 -2.89", "As 1.08 1.11 2.84", "As 1.12 -3.21 2.87"]}, "Bader_charges_and_volumes_in_HSE06": "Si +1.09 e and 15.6 Å³; the perfect host's As -0.83 e and 31.3 Å³; the perfect host's Ga +0.83 e and 17.1 Å³; the perfect host's In +0.84 e and 22.9 Å³", "elastic_dipole_eV": {"HSE06": [-6.2, -8.7, -11.6, -1.1, 2.4, -1.6], "DD-r²SCAN": [-8.8, -10.1, -13.1, -1.0, 3.2, -2.4]}, "relaxation_volume_Å3": {"HSE06": -22.0, "DD-r²SCAN": -25.7}, "slopes_of_the_formation_energy": {"meV_per_%_of_biaxial_strain": {"(0 0 1)": {"HSE06": 40, "DD-r²SCAN": 63}}, "meV_per_%_of_strain_under_uniaxial_stress": {"[1 0 0]": {"HSE06": 7, "DD-r²SCAN": 24}, "[0 1 0]": {"HSE06": 32, "DD-r²SCAN": 37}}}}, {"charge": -1, "net_spin_μB": 1, "structure_in_HSE06": {"point_group_within_0.04_Å": "1", "in_words": "One Si has 4 As at 2.36 to 2.44 Å, and lies on a site of In, which in the perfect crystal has 4 neighbours at a mean 2.62 Å. A site of Ga, which in the perfect crystal has 4 neighbours at a mean 2.49 Å, is empty, with 2 As at 2.19 to 2.21 Å and 2 As at 2.45 to 2.50 Å from its middle. The host's other largest moves are As by 0.31 Å and As by 0.30 Å. The largest moments, in μB, are 0.49 on As.", "nearest_atoms_Å": ["Si -1.08 1.02 -1.47", "As 1.12 0.84 2.63", "As 1.13 -2.91 2.61", "As -0.89 -0.78 0.04", "As -2.96 1.09 -2.98", "As -1.00 2.97 -0.03", "As 0.88 1.06 -2.91", "As 3.21 -1.05 0.17"]}, "Bader_charges_and_volumes_in_HSE06": "Si +1.09 e and 15.6 Å³", "elastic_dipole_eV": {"HSE06": [-11.6, -10.1, -11.7, -0.5, 3.6, -1.1], "DD-r²SCAN": [-11.8, -10.1, -11.9, -0.5, 3.7, -1.1], "r²SCAN": [-12.5, -10.3, -12.2, -0.5, 3.7, -1.0], "HSEsol": [-14.0, -12.0, -13.7, -0.4, 4.0, -1.1]}, "relaxation_volume_Å3": {"HSE06": -27.8, "DD-r²SCAN": -27.2, "r²SCAN": -29.2, "HSEsol": -30.6}, "relaxation_volume_with_the_Fermi_level_at_the_conduction_band_Å3": {"HSE06": -44.4, "DD-r²SCAN": -43.2, "r²SCAN": -44.6, "HSEsol": -45.9}, "slopes_of_the_formation_energy": {"meV_per_%_of_biaxial_strain": {"(0 0 1)": {"HSE06": 106, "DD-r²SCAN": 104, "r²SCAN": 110, "HSEsol": 125}}, "meV_per_%_of_strain_under_uniaxial_stress": {"[1 0 0]": {"HSE06": 59, "DD-r²SCAN": 60, "r²SCAN": 66, "HSEsol": 71}, "[0 1 0]": {"HSE06": 44, "DD-r²SCAN": 42, "r²SCAN": 43, "HSEsol": 51}}}}, {"charge": -2, "net_spin_μB": 0, "structure_in_HSE06": {"point_group_within_0.04_Å": "1", "in_words": "One Si has 4 As at 2.36 to 2.44 Å, and lies on a site of In, which in the perfect crystal has 4 neighbours at a mean 2.62 Å. A site of Ga, which in the perfect crystal has 4 neighbours at a mean 2.49 Å, is empty, with 3 As at 2.20 to 2.23 Å and 1 As at 2.44 Å from its middle.", "nearest_atoms_Å": ["Si -1.07 1.02 -1.48", "As 1.07 0.84 2.66", "As 2.98 -1.05 0.33", "As 1.07 -2.92 2.65", "As -0.90 -0.78 0.05", "As -2.96 1.09 -2.98", "As -1.00 2.97 -0.03", "As 0.91 1.05 -2.89"]}, "Bader_charges_and_volumes_in_HSE06": "Si +1.07 e and 15.7 Å³", "elastic_dipole_eV": {"HSE06": [-12.5, -12.6, -10.0, -0.8, 1.0, -0.9], "DD-r²SCAN": [-12.4, -12.5, -10.0, -0.7, 0.9, -0.9], "r²SCAN": [-12.3, -12.4, -10.0, -0.7, 0.9, -0.9], "HSEsol": [-14.1, -14.3, -11.3, -0.7, 0.9, -0.9]}, "relaxation_volume_Å3": {"HSE06": -29.4, "DD-r²SCAN": -28.2, "r²SCAN": -29.1, "HSEsol": -30.8}, "relaxation_volume_with_the_Fermi_level_at_the_conduction_band_Å3": {"HSE06": -62.7, "DD-r²SCAN": -60.1, "r²SCAN": -59.8, "HSEsol": -61.4}, "slopes_of_the_formation_energy": {"meV_per_%_of_biaxial_strain": {"(0 0 1)": {"HSE06": 157, "DD-r²SCAN": 153, "r²SCAN": 150, "HSEsol": 173}}, "meV_per_%_of_strain_under_uniaxial_stress": {"[1 0 0]": {"HSE06": 76, "DD-r²SCAN": 74, "r²SCAN": 73, "HSEsol": 84}, "[0 1 0]": {"HSE06": 77, "DD-r²SCAN": 76, "r²SCAN": 75, "HSEsol": 86}}}}], "levels": [{"transition": "(0/-1)", "above_the_valence_band_eV": {"HSE06": 0.12, "DD-r²SCAN": 0.12}, "growth_of_its_distance_from_the_valence_band_meV_per_GPa": {"HSE06": -36, "DD-r²SCAN": -10}, "growth_of_its_distance_from_the_conduction_band_meV_per_GPa": {"HSE06": 140, "DD-r²SCAN": 109}}, {"transition": "(-1/-2)", "above_the_valence_band_eV": {"HSE06": 0.38, "DD-r²SCAN": 0.38, "r²SCAN": 0.23, "HSEsol": 0.34}, "growth_of_its_distance_from_the_valence_band_meV_per_GPa": {"HSE06": -10, "DD-r²SCAN": -6, "r²SCAN": 1, "HSEsol": -1}, "growth_of_its_distance_from_the_conduction_band_meV_per_GPa": {"HSE06": 114, "DD-r²SCAN": 105, "r²SCAN": 95, "HSEsol": 97}}], "agreement_of_the_methods": "Each of the defect's volumes and slopes has 2 to 4 methods. Of the 18 that aren't close to zero, they differ on the sign of 1 (the shift of (-1/-2) from the valence band), and their range is a median 15% of the largest size. They differ on the order of the charges' volumes.", "series_in_HSE06": {"hydrostatic_pressure": {"volume_change_%": [-1.5, 0.0, 1.5], "pressure_GPa": [1.0, 0.0, -0.92], "band_gap_eV": [0.708, 0.608, 0.509], "charge_0": {"change_in_formation_energy_meV": [-162, 0, 116], "mean_distance_from_Si_to_its_4_nearest_As_Å": [2.397, 2.408, 2.418], "mean_distance_from_an_empty_site_of_Ga_to_its_neighbours_Å": [2.31, 2.433, 2.51]}, "charge_-1": {"change_in_formation_energy_meV": [-181, 0, 152], "mean_distance_from_Si_to_its_4_nearest_As_Å": [2.397, 2.408, 2.418], "mean_distance_from_an_empty_site_of_Ga_to_its_neighbours_Å": [2.278, 2.336, 2.396]}, "charge_-2": {"change_in_formation_energy_meV": [-190, 0, 167], "mean_distance_from_Si_to_its_4_nearest_As_Å": [2.4, 2.41, 2.42], "mean_distance_from_an_empty_site_of_Ga_to_its_neighbours_Å": [2.237, 2.277, 2.317]}, "(0/-1)_above_the_valence_band_eV": [0.099, 0.119, 0.156], "(-1/-2)_above_the_valence_band_eV": [0.368, 0.376, 0.391]}, "biaxial_strain_on_(0 0 1)": {"strain_%": [-2.0, -1.0, 0.0, 1.0, 2.0], "stress_GPa": [-2.12, -1.02, 0.0, 0.96, 1.85], "volume_change_per_unit_strain": 1.05, "band_gap_eV": [0.675, 0.645, 0.608, 0.566, 0.484], "rise_of_the_valence_top_beyond_its_mean_slope_meV": [7, 2, 0, 1, 41], "what_spin–orbit_coupling_would_add_to_that_rise_meV": [1, 0, 0, 0, -10], "charge_0": {"change_in_formation_energy_meV": [-197, -69, 0, 28, 33], "mean_distance_from_Si_to_its_4_nearest_As_Å": [2.394, 2.4, 2.408, 2.415, 2.422], "mean_distance_from_an_empty_site_of_Ga_to_its_neighbours_Å": [2.236, 2.32, 2.433, 2.489, 2.541]}, "charge_-1": {"change_in_formation_energy_meV": [-271, -120, 0, 94, 129], "mean_distance_from_Si_to_its_4_nearest_As_Å": [2.395, 2.401, 2.408, 2.415, 2.422], "mean_distance_from_an_empty_site_of_Ga_to_its_neighbours_Å": [2.239, 2.292, 2.336, 2.38, 2.424]}, "charge_-2": {"change_in_formation_energy_meV": [-373, -172, 0, 145, 194], "mean_distance_from_Si_to_its_4_nearest_As_Å": [2.396, 2.403, 2.41, 2.417, 2.423], "mean_distance_from_an_empty_site_of_Ga_to_its_neighbours_Å": [2.213, 2.244, 2.277, 2.31, 2.345]}, "(0/-1)_above_the_valence_band_eV": [0.044, 0.068, 0.119, 0.185, 0.214], "(-1/-2)_above_the_valence_band_eV": [0.275, 0.324, 0.376, 0.428, 0.441]}, "uniaxial_stress_along_[1 0 0]_unless_another_is_named": {"strain_%": [-1.0, 0.0, 1.0], "stress_GPa": [-0.99, 0.0, 0.95], "volume_change_per_unit_strain": 0.52, "band_gap_eV": [0.587, 0.608, 0.552], "rise_of_the_valence_top_beyond_its_mean_slope_meV": [39, 0, 36], "what_spin–orbit_coupling_would_add_to_that_rise_meV": [-29, 0, -25], "charge_0": {"direction": ["[0 1 0]", null, "[1 0 0]"], "change_in_formation_energy_meV": [-42, 0, 4], "mean_distance_from_Si_to_its_4_nearest_As_Å": [2.405, 2.408, 2.411], "mean_distance_from_an_empty_site_of_Ga_to_its_neighbours_Å": [2.387, 2.433, 2.452]}, "charge_-1": {"direction": ["[1 0 0]", null, "[0 1 0]"], "change_in_formation_energy_meV": [-105, 0, 5], "mean_distance_from_Si_to_its_4_nearest_As_Å": [2.405, 2.408, 2.411], "mean_distance_from_an_empty_site_of_Ga_to_its_neighbours_Å": [2.31, 2.336, 2.354]}, "charge_-2": {"direction": ["[0 1 0]", null, "[1 0 0]"], "change_in_formation_energy_meV": [-161, 0, 0], "mean_distance_from_Si_to_its_4_nearest_As_Å": [2.406, 2.41, 2.413], "mean_distance_from_an_empty_site_of_Ga_to_its_neighbours_Å": [2.261, 2.277, 2.293]}, "(0/-1)_above_the_valence_band_eV": [0.056, 0.119, 0.12], "(-1/-2)_above_the_valence_band_eV": [0.321, 0.376, 0.371]}}, "run_times": ["HSE06 relaxation and search for lower states of the perfect supercell, in the DFT code (256 atoms): 104 s on one H200.", "HSE06 relaxation and search for lower states, in the DFT code, 3 runs (255 atoms): 109 to 259 s each on one H200.", "HSE06 relaxations and searches for lower states under strain of the perfect supercell, in the DFT code, 4 runs (256 atoms): 194 to 353 s each on one H200.", "HSE06 relaxations and searches for lower states under strain, in the DFT code, 2 runs (255 atoms): 1,018 to 3,708 s each on one H100.", "HSE06 relaxation and search for lower states, in the DFT code (255 atoms): 139 s on one H100.", "HSE06 relaxations and searches for lower states under strain, in the DFT code, 2 runs (255 atoms): 790 to 828 s each on one H200.", "DD-r²SCAN relaxation and search for lower states of the perfect supercell, in the DFT code (256 atoms): 133 s on one H200.", "DD-r²SCAN relaxation and search for lower states, in the DFT code, 3 runs (255 atoms): 149 to 276 s each on one H100.", "r²SCAN relaxation and search for lower states of the perfect supercell, in the DFT code (256 atoms): 312 s on 32 vCPUs (AMD EPYC).", "r²SCAN relaxation and search for lower states, in the DFT code, 3 runs (255 atoms): 1,054 to 1,793 s each on 32 vCPUs (AMD EPYC, Intel Xeon).", "HSEsol relaxation and search for lower states of the perfect supercell, in the DFT code (256 atoms): 194 s on one H100.", "HSEsol relaxation and search for lower states, in the DFT code, 3 runs (255 atoms): 211 to 310 s each on one H100."]}